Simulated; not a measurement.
{"subject": "Diffusion of the Si interstitial along the coincidence interface of tetragonal MoSi2(110) with Si-terminated 3C-SiC(111)", "series": ["Interstitials diffusing along the coincidence interface of tetragonal MoSi2(110) with Si-terminated 3C-SiC(111), in which the moving element changes", "Diffusion of the Si interstitial along interfaces of MoSi2 (C11b), in which the liner or cap changes"], "method": "Plane-wave PAW r²SCAN, at a cutoff of 450 eV, with no spin–orbit coupling, zero-point energy, tunnelling or entropy. The periodic cell has 144 sites and one defect, 9.0 Å from its images. Its size is fixed, as are the atoms at its second interface, 13.5 Å away through the MoSi2 and 10.5 Å on the other side. The perfect crystal's cell has 81 sites, and meshes that are about as dense. The perfect crystal's lowest form was also relaxed in r²SCAN in a cell of 432 sites. That changes its lowest energy by -0.67 eV in r²SCAN, -0.54 eV in PBEsol and -0.50 eV in RPBE, and the segregation energies count from there. The perfect crystal's barriers are still the smaller cell's. A learned potential proposed the defect's forms and the hops between them, some of several atoms at once, from 4.5 Å into the MoSi2, where heights are negative, to 1.0 Å beyond the interface. Any Si site of the SiC in that zone counted as the wire's do. An optimiser of ours then relaxed on r²SCAN's forces the forms that might be lowest, and the forms and saddles of the lowest routes, aiming at 0.03 eV/Å, on 6 k-points and with a Gaussian smearing of 0.25 eV. Those runs had no spin. Hops in which atoms pass from site to site in a ring round the cell, or that take an antisite about half its width from the rest of the defect, were left out. Each relaxed hop was traced from end to end, in steps that move no atom by more than about 1 Å, so a short one may have no points but its ends and its top. No frequencies were calculated. Each energy is a single point on 35 k-points, with a search for lower electronic states, extrapolated from a smearing of 0.15 eV. There the program solves a few k-points and interpolates to the rest, and the search's trials take a coarser mesh. The other methods are such single points on r²SCAN's deciding structures, on 35 k-points, scaled to their own volume of MoSi2: PBEsol (390 eV, lengths × 0.9978) and RPBE (390 eV, lengths × 1.0101). Lengths, charges and moments are r²SCAN's. A route is a chain of hops that carries the defect on without end, at least partly along the named direction, and its migration barrier is its highest point over that defect's lowest form. Forms with Si on the other element's site, beside an extra atom of that, were sought too, and a barrier counts from one if it's lowest. Hops to them weren't sought systematically, though any that turned up count, and that atom wasn't followed away. The clean interface has the crystal's composition, and a strongly bound defect may mean that a real one doesn't. Each migration barrier counts from the lowest state in its own cell, so where the interface binds the mover it can have a higher one than the crystal and still carry more.", "known_errors": "In random cases without a gap, a second search, twice as hard and on another potential, changed the easiest direction's value by 0.03 eV on average (2% of the mean value), and by over 0.1 eV in 4 of 32, and the other direction's by 0.02 eV on average (1% of the mean value), and by over 0.1 eV in 3 of 32. In tests, mostly of metals' grain boundaries, a new search in a cell of about twice the area changed the easiest direction's value by 0.15 eV on average (8% of the mean value), and by over 0.1 eV in 7 of 12, and the other direction's by 0.13 eV on average (6% of the mean value), and by over 0.1 eV in 3 of 11. One ordered boundary or interface at 0 K isn't a real one, which is more disordered and has many routes. In MoSi2 and WSi2 a defect's energy can converge slowly with the cell's size. So a weak binding's sign may differ at a lower coverage. ", "lab_check": "This sort missed its lab check, of activation energies along wires' interfaces. Differences between liners or caps were off by 0.39 eV, or 128% of their measured size. Real liners and caps are often amorphous, and ours are crystals.", "clean_interface": {"method": "r²SCAN", "surface_cells_of_wire_and_partner": [4, 9], "angle_between_their_shortest_lattice_vectors_deg": 0.1, "wire_strain_percent": 0, "partner_principal_strains_percent": [-2.0, -2.3], "wire_thickness_A": 13.5, "partner_thickness_A": 10.5, "wire_atoms_in_a_full_layer": 12, "wire_atoms_added_at_the_interface": 0, "wires_outer_layers": [{"atoms": 12, "spacing_from_the_partners_first_layer_A": 2.42}], "pairs_across_the_interface": {"Mo-C": {"shortest_A": 3.04}, "Mo-Si": {"shortest_A": 2.52, "within_3.18_A": {"pairs_per_nm2": 9.9, "mean_A": 2.78}}, "Si-C": {"shortest_A": 3.09}, "Si-Si": {"shortest_A": 2.34, "within_2.66_A": {"pairs_per_nm2": 2.8, "mean_A": 2.4}}}, "work_of_separation_J_m2": 3.28, "work_of_parting_one_layer_within_the_wire_J_m2": 4.05, "found_by": "learned potentials' searches over translations and the number of the wire's formula units, with the lowest forms relaxed in r²SCAN. The orientation and termination were chosen, and the interface was kept sharp."}, "in_the_perfect_crystal": [{"defect": "the Si interstitial", "searched": {"PET-MAD": {"starts": 91, "forms": 2, "paths": 93}, "r²SCAN": {"forms": 1, "paths": 1, "further_tops_looked_at": 4}}, "forms": [{"form": "A", "atoms_between_sites": ["Si"], "Si_atom_farthest_off_a_site": {"neighbours_A": {"Si": [2.18, 2.18, 2.18, 2.18], "Mo": [2.52, 2.53, 2.53, 2.53]}, "next_atom_beyond_those_A": 3.62, "Voronoi_volume_A3": 10.6, "from_the_nearest_Si_site_A": 1.73}, "host_atoms_well_off_their_sites": 1, "over_the_lowest_form_eV": {"r²SCAN": 0.0}}], "main_hops": [{"hop": 1, "between_forms": ["A", "A"], "atoms_that_move_A": [["Si", 1.35], ["Si", 1.35]], "Si_at_the_top": {"neighbours_A": {"Si": [2.23, 2.23, 2.25, 2.33], "Mo": [2.41, 2.41, 2.52]}, "next_atom_beyond_those_A": 3.04, "Voronoi_volume_A3": 11.7}, "top_over_its_two_ends_eV": {"r²SCAN": [0.42, 0.42]}, "top_over_the_lowest_form_eV": {"r²SCAN": 0.42}}], "lowest_route_in_any_direction": {"hops_in_a_repeat": 1, "repeat_A": 3.2, "highest_hop": 1, "migration_barrier_eV": {"r²SCAN": 0.42, "PBEsol": 0.41, "RPBE": 0.38}}}], "at_the_interface": [{"defect": "the Si interstitial", "searched": {"PET-MAD": {"starts": 384, "forms": 35, "paths": 1303}, "r²SCAN": {"forms": 16, "paths": 17, "further_tops_looked_at": 83}}, "forms": [{"form": "A", "atoms_between_sites": ["Si", "Si"], "Si_atom_farthest_off_a_site": {"height_A": -2.02, "neighbours_A": {"Si": [2.22, 2.26, 2.29, 2.3], "Mo": [2.41, 2.42, 2.57, 2.81]}, "next_atom_beyond_those_A": 3.38, "Voronoi_volume_A3": 11.6, "from_the_nearest_Si_site_A": 1.43}, "host_atoms_well_off_their_sites": 2, "over_the_lowest_form_eV": {"r²SCAN": 0.0}}, {"form": "B", "atoms_between_sites": ["Si", "Si"], "Si_atom_farthest_off_a_site": {"height_A": -0.14, "neighbours_A": {"C": [1.96], "Si": [2.2, 2.21, 2.34, 2.41, 2.54], "Mo": [2.34]}, "next_atom_beyond_those_A": 2.94, "Voronoi_volume_A3": 11.6, "from_the_nearest_Si_site_A": 1.54}, "host_atoms_well_off_their_sites": 1, "over_the_lowest_form_eV": {"r²SCAN": 0.01}}, {"form": "C", "atoms_between_sites": ["Si"], "Si_atom_farthest_off_a_site": {"height_A": -0.17, "neighbours_A": {"Si": [2.14, 2.18, 2.19]}, "next_atom_beyond_those_A": 2.48, "Voronoi_volume_A3": 12.0, "from_the_nearest_Si_site_A": 1.69}, "host_atoms_well_off_their_sites": 1, "over_the_lowest_form_eV": {"r²SCAN": 0.24}}, {"form": "D", "atoms_between_sites": ["Si"], "Si_atom_farthest_off_a_site": {"height_A": -0.01, "neighbours_A": {"C": [1.92], "Si": [2.18, 2.21, 2.22, 2.34, 2.38], "Mo": [2.46, 2.54]}, "next_atom_beyond_those_A": 3.44, "Voronoi_volume_A3": 10.7, "from_the_nearest_Si_site_A": 1.72}, "host_atoms_well_off_their_sites": 1, "over_the_lowest_form_eV": {"r²SCAN": 0.26}}, {"form": "E", "atoms_between_sites": ["Si", "Si"], "Si_atom_farthest_off_a_site": {"height_A": -0.16, "neighbours_A": {"Si": [2.14, 2.2, 2.23]}, "next_atom_beyond_those_A": 2.45, "Voronoi_volume_A3": 11.8, "from_the_nearest_Si_site_A": 1.44}, "host_atoms_well_off_their_sites": 1, "over_the_lowest_form_eV": {"r²SCAN": 0.32}}, {"form": "F", "atoms_between_sites": ["Si", "Si"], "Si_atom_farthest_off_a_site": {"height_A": -2.18, "neighbours_A": {"Si": [2.2, 2.21, 2.22, 2.24], "Mo": [2.43, 2.45, 2.56, 2.66]}, "next_atom_beyond_those_A": 3.55, "Voronoi_volume_A3": 11.0, "from_the_nearest_Si_site_A": 1.49}, "host_atoms_well_off_their_sites": 1, "over_the_lowest_form_eV": {"r²SCAN": 0.33}}, {"form": "G", "atoms_between_sites": ["Si"], "Si_atom_farthest_off_a_site": {"height_A": -2.17, "neighbours_A": {"Si": [2.21, 2.22, 2.23, 2.24], "Mo": [2.42, 2.42, 2.58, 2.66]}, "next_atom_beyond_those_A": 3.52, "Voronoi_volume_A3": 11.0, "from_the_nearest_Si_site_A": 1.68}, "host_atoms_well_off_their_sites": 1, "over_the_lowest_form_eV": {"r²SCAN": 0.33}}, {"form": "H", "atoms_between_sites": ["Si"], "Si_atom_farthest_off_a_site": {"height_A": -0.06, "neighbours_A": {"C": [1.96], "Si": [2.13, 2.15, 2.26, 2.38], "Mo": [2.36]}, "next_atom_beyond_those_A": 2.65, "Voronoi_volume_A3": 11.4, "from_the_nearest_Si_site_A": 1.74}, "host_atoms_well_off_their_sites": 1, "over_the_lowest_form_eV": {"r²SCAN": 0.37}}, {"form": "I", "atoms_between_sites": ["Si"], "Si_atom_farthest_off_a_site": {"height_A": -0.03, "neighbours_A": {"C": [1.96], "Si": [2.19, 2.2, 2.2, 2.41, 2.44], "Mo": [2.5, 2.54]}, "next_atom_beyond_those_A": 3.39, "Voronoi_volume_A3": 11.0, "from_the_nearest_Si_site_A": 1.61}, "host_atoms_well_off_their_sites": 1, "over_the_lowest_form_eV": {"r²SCAN": 0.42}}, {"form": "J", "atoms_between_sites": ["Si"], "Si_atom_farthest_off_a_site": {"height_A": -2.25, "neighbours_A": {"Si": [2.19, 2.21, 2.22, 2.23], "Mo": [2.44, 2.45, 2.53, 2.6]}, "next_atom_beyond_those_A": 3.56, "Voronoi_volume_A3": 10.8, "from_the_nearest_Si_site_A": 1.54}, "host_atoms_well_off_their_sites": 1, "over_the_lowest_form_eV": {"r²SCAN": 0.5}}], "main_hops": [{"hop": 1, "between_forms": ["G", "H"], "atoms_that_move_A": [["Si", 1.38], ["Si", 1.27]], "Si_at_the_top": {"height_A": -0.33, "neighbours_A": {"Si": [2.16, 2.16, 2.19, 2.58], "Mo": [2.37, 2.69], "C": [2.49]}, "next_atom_beyond_those_A": 3.09, "Voronoi_volume_A3": 12.6}, "top_over_its_two_ends_eV": {"r²SCAN": [0.23, 0.19]}, "top_over_the_lowest_form_eV": {"r²SCAN": 0.56}}, {"hop": 2, "between_forms": ["G", "I"], "atoms_that_move_A": [["Si", 1.59], ["Si", 1.47]], "Si_at_the_top": {"height_A": -0.37, "neighbours_A": {"Si": [2.12, 2.17, 2.18], "Mo": [2.44, 2.54], "C": [2.62]}, "next_atom_beyond_those_A": 3.1, "Voronoi_volume_A3": 13.3}, "top_over_its_two_ends_eV": {"r²SCAN": [0.43, 0.34]}, "top_over_the_lowest_form_eV": {"r²SCAN": 0.76}}, {"hop": 3, "between_forms": ["H", "J"], "atoms_that_move_A": [["Si", 1.32], ["Si", 1.26]], "Si_at_the_top": {"height_A": -0.33, "neighbours_A": {"C": [2.2], "Si": [2.23, 2.23, 2.32, 2.56, 2.76], "Mo": [2.52, 2.57]}, "next_atom_beyond_those_A": 3.07, "Voronoi_volume_A3": 12.6}, "top_over_its_two_ends_eV": {"r²SCAN": [0.4, 0.27]}, "top_over_the_lowest_form_eV": {"r²SCAN": 0.77}}, {"hop": 4, "between_forms": ["I", "J"], "atoms_that_move_A": [["Si", 1.41], ["Si", 1.15]], "Si_at_the_top": {"height_A": -0.43, "neighbours_A": {"C": [2.27], "Si": [2.27, 2.32, 2.4, 2.54, 2.6, 2.85], "Mo": [2.45, 2.66]}, "next_atom_beyond_those_A": 3.34, "Voronoi_volume_A3": 13.0}, "top_over_its_two_ends_eV": {"r²SCAN": [0.47, 0.39]}, "top_over_the_lowest_form_eV": {"r²SCAN": 0.89}}], "lowest_route_along_[-111]": {"hops_in_a_repeat": 4, "repeat_A": {"[-111]": 4.54, "the normal to [-111]": 7.84}, "highest_hop": 4, "migration_barrier_eV": {"r²SCAN": 0.89, "PBEsol": 0.83, "RPBE": 0.82}}, "lowest_route_along_the_normal_to_[-111]": {"hops_in_a_repeat": 4, "repeat_A": {"[-111]": 4.54, "the normal to [-111]": 7.84}, "highest_hop": 4, "migration_barrier_eV": {"r²SCAN": 0.89, "PBEsol": 0.83, "RPBE": 0.82}}}], "result": {"in the perfect crystal": {"migration_barrier_eV": {"r²SCAN": 0.42, "PBEsol": 0.41, "RPBE": 0.38}}, "along [-111]": {"migration_barrier_eV": {"r²SCAN": 0.89, "PBEsol": 0.83, "RPBE": 0.82}}, "along the normal to [-111]": {"migration_barrier_eV": {"r²SCAN": 0.89, "PBEsol": 0.83, "RPBE": 0.82}}, "segregation_energy_eV_negative_if_bound": {"r²SCAN": -2.67, "PBEsol": -2.57, "RPBE": -2.52}, "easiest_top_over_the_lowest_state_in_the_perfect_crystal_eV": {"r²SCAN": -1.78, "PBEsol": -1.74, "RPBE": -1.69}, "easiest_direction_less_the_perfect_crystal_eV": {"r²SCAN": 0.47, "PBEsol": 0.42, "RPBE": 0.44}, "agreement": "The methods agree on the sign. In r²SCAN, PBEsol and RPBE the migration barrier is higher along the interface. They span 0.05 eV, or 11% of the largest.", "with_the_segregation_energy_counted": {"about": "That difference plus the segregation energy is the change in the activation energy of the flux that this defect carries, while it's dilute and in equilibrium with the perfect crystal. A strongly bound one soon fills its sites, and then gains less. Another defect may carry more.", "easiest_direction_less_the_perfect_crystal_eV": {"r²SCAN": -2.2, "PBEsol": -2.15, "RPBE": -2.08}, "agreement": "The methods agree on the sign. In r²SCAN, PBEsol and RPBE that flux has a lower activation energy along the interface. They span 0.12 eV, or 5% of the largest."}, "log10_rates": {"about": "The common logarithm of (kT/h) exp(−E/kT), per second, with that migration barrier as E. The prefactor is assumed, and entropies and correlation are left out, so it may be off by a few powers of ten. It's for a defect that is already there.", "at_100_C": {"easiest direction": {"r²SCAN": 0.9, "PBEsol": 1.7, "RPBE": 1.8, "spread": 0.9}, "perfect crystal": {"r²SCAN": 7.2, "PBEsol": 7.4, "RPBE": 7.8, "spread": 0.6}}, "at_400_C": {"easiest direction": {"r²SCAN": 6.5, "PBEsol": 6.9, "RPBE": 7.0, "spread": 0.5}, "perfect crystal": {"r²SCAN": 10.0, "PBEsol": 10.1, "RPBE": 10.3, "spread": 0.3}}}}, "structures": {"of": "the Si interstitial, at the interface, relaxed in r²SCAN", "cell_A": [[9.0347, 0.0, 0.0], [4.4959, 7.8367, 0.0], [-0.4958, 0.0552, 24.0466]], "interface_at_z_A": 12.02, "symbols": "Mo Mo Mo Mo C C C C C C C C C Si Si Si Si Si Si Si Si Si Si Si Si Si Si Si Si Si Mo Mo Mo Mo Mo Mo Mo Mo Mo Mo Mo Mo Mo Mo Mo Mo Mo Mo Mo Mo C C C C C C C C C C C C C C C C C C C C C C C C C C C Si Si Si Si Si Si Si Si Si Si Si Si Si Si Si Si Si Si Si Si Si Si Si Si Si Si Si Si Si Si Si Si Si Si Si Si Si Si Si Si Si Si Si Si Si Si Si Si Si Si Si Si Si Si Si Si Si Si Si Si Si Si Si Si Si Si Si Si", "lowest_form_A": [[0.6, 0.37, 23.58], [5.13, 0.35, 23.55], [2.84, 4.3, 23.55], [7.38, 4.29, 23.73], [2.94, 1.72, 21.39], [5.98, 6.99, 21.56], [4.38, 4.33, 21.5], [9.02, 1.74, 21.56], [11.99, 6.96, 21.32], [10.52, 4.35, 21.49], [5.92, 1.68, 21.5], [8.99, 6.99, 21.49], [7.46, 4.34, 21.49], [2.88, 1.68, 23.28], [9.58, 2.96, 23.5], [7.33, 1.66, 23.64], [5.14, 2.99, 23.62], [5.07, 5.56, 23.64], [11.91, 6.91, 23.2], [9.64, 5.6, 23.67], [7.32, 6.86, 23.5], [4.45, 2.6, 20.82], [7.48, 7.83, 20.81], [5.95, 5.2, 20.93], [1.46, 2.62, 20.82], [4.48, 7.85, 20.84], [2.94, 5.21, 20.77], [7.46, 2.6, 20.94], [10.46, 7.82, 20.77], [8.96, 5.22, 20.91], [6.72, 6.21, 1.79], [11.25, 6.22, 1.79], [4.47, 2.29, 1.77], [8.99, 2.29, 1.8], [7.86, 4.28, 4.04], [3.34, 4.27, 4.01], [5.6, 0.36, 4.01], [1.09, 0.36, 4.01], [8.99, 2.34, 6.27], [4.47, 2.34, 6.26], [11.23, 6.26, 6.24], [6.73, 6.26, 6.24], [1.06, 0.37, 8.51], [5.59, 0.4, 8.5], [3.34, 4.34, 8.48], [7.88, 4.33, 8.53], [6.71, 6.32, 10.82], [11.22, 6.32, 10.8], [4.46, 2.35, 10.61], [9.0, 2.45, 10.77], [7.48, 4.27, 13.97], [6.01, 1.65, 13.82], [8.95, 6.89, 13.9], [4.46, 4.29, 13.74], [2.91, 1.63, 13.79], [5.95, 6.9, 14.09], [10.46, 4.25, 13.94], [8.97, 1.67, 14.07], [11.95, 6.89, 14.07], [7.47, 6.03, 16.49], [5.96, 3.43, 16.41], [4.46, 0.83, 16.38], [4.45, 6.03, 16.47], [2.96, 3.42, 16.37], [1.47, 0.83, 16.47], [10.44, 6.03, 16.46], [8.97, 3.44, 16.5], [7.46, 0.83, 16.48], [7.46, 7.8, 18.94], [5.94, 5.19, 19.01], [4.45, 2.58, 18.93], [4.46, 7.81, 18.95], [2.94, 5.18, 18.9], [1.44, 2.59, 18.94], [10.45, 7.8, 18.91], [8.97, 5.19, 19.02], [7.46, 2.57, 19.01], [8.98, 7.54, 1.7], [2.2, 0.98, 1.68], [4.48, 7.53, 1.69], [6.72, 0.96, 1.75], [6.74, 3.6, 1.8], [4.43, 4.9, 1.74], [2.23, 3.6, 1.71], [8.98, 4.9, 1.8], [10.13, 5.59, 3.97], [7.84, 6.89, 3.97], [5.61, 5.59, 3.98], [12.36, 6.88, 3.98], [7.88, 1.67, 3.99], [5.58, 2.96, 3.98], [3.35, 1.67, 3.98], [10.11, 2.96, 3.99], [2.22, 3.66, 6.25], [8.98, 4.95, 6.25], [6.75, 3.64, 6.25], [4.44, 4.94, 6.2], [4.48, 7.58, 6.21], [6.71, 1.04, 6.23], [8.98, 7.57, 6.24], [2.19, 1.02, 6.25], [3.31, 1.72, 8.46], [10.1, 3.0, 8.51], [7.87, 1.74, 8.53], [5.59, 3.0, 8.5], [5.75, 5.5, 8.3], [12.22, 7.05, 8.33], [10.12, 5.63, 8.59], [7.84, 6.93, 8.54], [8.97, 7.65, 10.78], [2.21, 1.09, 10.71], [4.49, 7.94, 11.31], [6.7, 1.09, 10.72], [6.74, 3.66, 10.74], [4.46, 4.5, 11.66], [2.2, 3.68, 10.7], [8.98, 5.03, 10.97], [8.97, 5.14, 13.3], [7.56, 2.55, 13.24], [10.5, 7.68, 13.22], [6.1, 5.26, 13.3], [4.46, 2.42, 13.13], [7.39, 7.66, 13.22], [2.8, 5.25, 13.28], [1.34, 2.52, 13.22], [4.44, 7.75, 13.54], [8.96, 6.91, 15.8], [7.47, 4.3, 15.84], [5.98, 1.68, 15.75], [5.97, 6.91, 15.92], [4.46, 4.31, 15.76], [2.94, 1.67, 15.72], [11.96, 6.91, 15.9], [10.46, 4.29, 15.82], [8.98, 1.7, 15.9], [4.46, 0.84, 18.28], [7.46, 6.04, 18.37], [5.96, 3.45, 18.34], [1.47, 0.85, 18.33], [4.45, 6.05, 18.34], [2.96, 3.44, 18.28], [7.47, 0.84, 18.35], [10.45, 6.05, 18.32], [8.96, 3.46, 18.38], [4.44, 6.1, 10.0]], "top_of_the_easiest_route_A": [[0.6, 0.37, 23.58], [5.13, 0.35, 23.55], [2.84, 4.3, 23.55], [7.38, 4.29, 23.73], [2.94, 1.72, 21.39], [5.98, 6.99, 21.56], [4.38, 4.33, 21.5], [9.02, 1.74, 21.56], [11.99, 6.96, 21.32], [10.52, 4.35, 21.49], [5.92, 1.68, 21.5], [8.99, 6.99, 21.49], [7.46, 4.34, 21.49], [2.88, 1.68, 23.28], [9.58, 2.96, 23.5], [7.33, 1.66, 23.64], [5.14, 2.99, 23.62], [5.07, 5.56, 23.64], [11.91, 6.91, 23.2], [9.64, 5.6, 23.67], [7.32, 6.86, 23.5], [4.45, 2.6, 20.82], [7.48, 7.83, 20.81], [5.95, 5.2, 20.93], [1.46, 2.62, 20.82], [4.48, 7.85, 20.84], [2.94, 5.21, 20.77], [7.46, 2.6, 20.94], [10.46, 7.82, 20.77], [8.96, 5.22, 20.91], [6.72, 6.2, 1.79], [11.24, 6.2, 1.8], [4.46, 2.28, 1.76], [8.99, 2.28, 1.8], [7.85, 4.25, 4.04], [3.33, 4.25, 4.02], [5.6, 0.34, 4.01], [1.08, 0.33, 4.02], [8.98, 2.3, 6.29], [4.46, 2.31, 6.24], [11.23, 6.23, 6.27], [6.69, 6.22, 6.24], [1.11, 0.36, 8.59], [5.59, 0.35, 8.49], [3.32, 4.32, 8.49], [7.84, 4.25, 8.51], [6.71, 6.21, 10.79], [11.26, 6.2, 10.76], [4.43, 2.39, 10.62], [8.88, 2.38, 10.81], [7.46, 4.3, 13.95], [6.0, 1.72, 13.87], [8.96, 6.92, 13.86], [4.47, 4.34, 13.81], [2.97, 1.71, 13.89], [5.95, 6.92, 14.02], [10.49, 4.3, 13.92], [8.98, 1.67, 14.02], [12.0, 6.91, 14.01], [7.48, 6.05, 16.46], [5.96, 3.46, 16.43], [4.47, 0.84, 16.39], [4.46, 6.05, 16.46], [2.97, 3.45, 16.4], [1.48, 0.85, 16.46], [10.46, 6.05, 16.43], [8.97, 3.46, 16.47], [7.47, 0.84, 16.47], [7.46, 7.8, 18.94], [5.95, 5.21, 19.01], [4.46, 2.59, 18.93], [4.47, 7.82, 18.95], [2.94, 5.2, 18.9], [1.45, 2.6, 18.94], [10.46, 7.81, 18.91], [8.98, 5.2, 19.0], [7.46, 2.58, 19.01], [8.98, 7.52, 1.71], [2.2, 0.96, 1.68], [4.47, 7.52, 1.69], [6.72, 0.94, 1.75], [6.73, 3.59, 1.8], [4.42, 4.89, 1.74], [2.23, 3.58, 1.71], [8.98, 4.89, 1.8], [10.13, 5.58, 3.99], [7.83, 6.86, 3.98], [5.59, 5.56, 3.97], [12.35, 6.86, 4.01], [7.87, 1.64, 4.0], [5.58, 2.94, 3.98], [3.34, 1.65, 3.97], [10.1, 2.94, 4.0], [2.2, 3.64, 6.24], [8.98, 4.89, 6.25], [6.73, 3.61, 6.25], [4.44, 4.92, 6.24], [4.46, 7.54, 6.28], [6.72, 1.0, 6.26], [8.99, 7.55, 6.21], [2.18, 0.98, 6.23], [3.25, 1.88, 8.32], [10.05, 2.98, 8.56], [7.86, 1.65, 8.55], [5.59, 2.98, 8.48], [5.58, 5.6, 8.54], [12.35, 6.92, 8.57], [10.14, 5.59, 8.59], [7.89, 6.66, 8.28], [8.02, 8.13, 9.92], [1.92, 1.2, 11.2], [4.39, 7.54, 11.01], [6.64, 1.01, 10.76], [6.65, 3.63, 10.77], [4.45, 4.94, 10.74], [2.22, 3.67, 10.74], [8.96, 4.82, 10.88], [8.97, 5.11, 13.33], [7.55, 2.57, 13.23], [10.56, 7.8, 13.33], [6.02, 5.24, 13.22], [4.48, 2.57, 13.14], [7.36, 7.8, 13.28], [2.92, 5.22, 13.2], [1.39, 2.54, 13.31], [4.46, 7.77, 13.37], [8.96, 6.93, 15.82], [7.47, 4.31, 15.82], [5.99, 1.72, 15.78], [5.96, 6.93, 15.87], [4.47, 4.34, 15.74], [2.96, 1.71, 15.78], [11.99, 6.93, 15.86], [10.48, 4.31, 15.81], [8.98, 1.7, 15.87], [4.47, 0.85, 18.29], [7.47, 6.06, 18.36], [5.97, 3.46, 18.34], [1.47, 0.86, 18.33], [4.46, 6.07, 18.34], [2.96, 3.46, 18.29], [7.48, 0.85, 18.34], [10.46, 6.06, 18.32], [8.96, 3.47, 18.36], [9.11, 7.03, 11.59]]}, "run_times": ["search for forms and paths on the learned potential PET-MAD (145 atoms): 5,523 s on 16 vCPUs (AMD EPYC).", "r²SCAN relaxations of forms, paths and saddles in the DFT code, 46 runs (82 to 145 atoms): 205 to 4,088 s each on 8 vCPUs (AMD EPYC, AMD EPYC 9755, Intel Xeon).", "search for forms and paths on the learned potential PET-MAD, 16 runs (82 to 145 atoms): 2 to 2,093 s each on 8 vCPUs (AMD EPYC, Intel Xeon).", "r²SCAN single point, with a search for lower electronic states, in the DFT code, 16 runs (145 to 433 atoms): 29 to 69 s each on one H100.", "PBEsol stresses of the perfect crystal, for its lattice, in the DFT code (3 atoms): 20 s on 16 vCPUs (AMD EPYC).", "PBEsol single point, with a search for lower electronic states, in the DFT code, 5 runs (145 to 433 atoms): 18 to 35 s each on one H100.", "RPBE stresses of the perfect crystal, for its lattice, in the DFT code (3 atoms): 19 s on 16 vCPUs (AMD EPYC).", "RPBE single point, with a search for lower electronic states, in the DFT code, 5 runs (145 to 433 atoms): 18 to 32 s each on one H100.", "r²SCAN single point, with a search for lower electronic states, in the DFT code (144 atoms): 37 s on one H200.", "PBEsol single point, with a search for lower electronic states, in the DFT code (144 atoms): 16 s on one H200.", "RPBE single point, with a search for lower electronic states, in the DFT code (144 atoms): 18 s on one H200.", "r²SCAN single point, with a search for lower electronic states, in the DFT code, 4 runs (81 to 82 atoms): 231 to 325 s each on 8 vCPUs (AMD EPYC).", "PBEsol single point, with a search for lower electronic states, in the DFT code, 5 runs (81 to 82 atoms): 78 to 236 s each on 8 vCPUs (AMD EPYC, Intel Xeon).", "RPBE single point, with a search for lower electronic states, in the DFT code, 5 runs (81 to 82 atoms): 99 to 221 s each on 8 vCPUs (AMD EPYC, Intel Xeon).", "r²SCAN relaxation (82 atoms): 74 s on 8 vCPUs (AMD EPYC).", "rev-vdW-DF2 stresses of the perfect crystal, for its lattice, in the DFT code (3 atoms): 36 s on 16 vCPUs (Intel Xeon).", "rev-vdW-DF2 single point, with a search for lower electronic states, in the DFT code, 2 runs (81 to 82 atoms): 112 to 113 s each on 8 vCPUs (AMD EPYC).", "r²SCAN relaxation (433 atoms): 16 s on one H100.", "rev-vdW-DF2 single point, with a search for lower electronic states, in the DFT code, 2 runs (432 to 433 atoms): 23 to 34 s each on one H100."]}